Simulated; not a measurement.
{"formula": "Cs2KAsO4", "space_group": "P2_1/m", "property": "orbital make-up of the electronic states", "method": {"name": "r²SCAN, with Löwdin's projections of the states", "program": "our DFT code", "known_error": "In our tests on 61 crystals, our DFT code and VASP agreed within 0.05 eV on a centre and 1 point on a share nine times in ten, but another choice of orbitals often changes a share by 10 to 60% of itself, and typically moves a centre by 0.1 eV, or by 0.3 for an early metal's d and 0.7 for a metal's p."}, "notes": ["Our DFT code projects the states on free atoms' orbitals, made orthogonal by Löwdin's method, and our own script averages over energy, so counts and shares are approximate.", "A shell's centre is the mean energy of the middle 80% of its filled states, over all its element's atoms, and its marks are the means around their 10% and 90% points. Its count includes its share of the bonds, so a formally empty shell has one too.", "What a shell has below the lowest energy that is counted, as in the 2s bands of N, O and F, is left out, so its count can be short.", "Energies are from the valence-band top, and states are counted down to −12 eV, or −17 for Cs 5p, K 3p and As 4s. A shell may have gaps between its marks, so its centre is a mean and needn't be a level. Weight in a distant band can pull a mark far out, and the centre too.", "The shares of the highest filled and the lowest empty state are means over any states that are degenerate with them. Those within 0.3 eV can differ, since a flatter band nearby can outweigh that state.", "The empty d shell of Cs isn't projected on, so the other atoms' shares take in part of that weight.", "These states are calculated without spin–orbit coupling, which would split Cs 5p.", "The remaining notes are on the crystal's structure and ground state.", "The gap in r²SCAN is typically 20 to 30% too narrow, by our tests."], "caution": "Some of these results are doubtful; see the notes after them.", "values": {"filled_shells": {"Cs 5p": {"electrons_per_atom": 5.9, "centre_eV": -6.77, "lower_mark_eV": -7.3, "upper_mark_eV": -6.2}, "K 3p": {"electrons_per_atom": 5.9, "centre_eV": -11.66, "lower_mark_eV": -11.8, "upper_mark_eV": -11.6}, "As 4s": {"electrons_per_atom": 0.5, "centre_eV": -7.14, "lower_mark_eV": -7.5, "upper_mark_eV": -6.5}, "As 4p": {"electrons_per_atom": 1.2, "centre_eV": -3.54, "lower_mark_eV": -4.2, "upper_mark_eV": -2.9}, "O 2p": {"electrons_per_atom": 5.1, "centre_eV": -1.31, "lower_mark_eV": -4.4, "upper_mark_eV": -0.1}}, "shares_within_0.3_eV_of_the_valence_band_top_percent": {"O 2p": 97, "the rest": 3}, "shares_within_0.3_eV_of_the_conduction_band_bottom_percent": {"O 2p": 8, "As 4s": 4, "the rest": 88}, "shares_of_the_highest_filled_state_percent": {"O 2p": 97, "the rest": 3}, "shares_of_the_lowest_empty_state_percent": {"O 2p": 6, "As 4s": 3, "the rest": 91}}, "structure": {"cell": {"a": 6.567, "b": 6.413, "c": 8.231, "beta": 91.57}, "sites": [["Cs", "2e", 0.1079, 0.25, 0.1794], ["Cs", "2e", 0.6857, 0.25, 0.494], ["K", "2e", 0.6212, 0.25, 0.9673], ["As", "2e", 0.1909, 0.25, 0.737], ["O", "2e", 0.1971, 0.25, 0.5315], ["O", "2e", 0.9474, 0.25, 0.802], ["O", "4f", 0.3127, 0.0351, 0.8137]], "relaxed_in": "r²SCAN", "starting_structure": "a guess, made by putting other elements into another crystal's structure, and relaxing or resizing it with learned potentials"}, "ground_state": {"method": "r²SCAN", "program": "our DFT code", "energy_above_hull_meV_per_atom": 0, "magnetic_order": "none"}, "notes_on_the_results": {"notes": ["The highest energy at which Cs 5p holds most of the states is −6.20 eV, and the next band begins 2.50 eV above that. The highest energy at which K 3p holds most of the states is −11.50 eV, and the next band begins 3.95 eV above that.", "The rest of the states lies in shells that aren't named, such as most elements' outer s, or in no orbital, as between the atoms. At the conduction-band bottom it is so large that the named shells are a poor description. Most metals' empty p shells aren't projected on, so their neighbours' counts and shares take in part of that weight."]}, "run_times": {"this_property": ["Our DFT code, r²SCAN single point with density of states (16 atoms, 48 k-points, 567-point k-mesh for the density of states): 19 s on 16 vCPUs (AMD EPYC)."]}}